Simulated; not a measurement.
{"material": "P-3m1 CaMg₂Bi₂(10-11) on Pnnm FeSe₂(010)", "family": "junctions of semiconductors and insulators", "design": {"substrate": "FeSe2", "film": "CaMg2Bi2", "fit": 1}, "method": "One abrupt interface between two stoichiometric slabs in vacuum, at 0 K, with the film strained to the substrate. Indices are on the axes of each space group's standard setting. Each crystal was relaxed beforehand in r²SCAN+rVV10 in VASP. The learned potential PET-MAD ranked its faces and endings, and with D3 chose the arrangement, and but for magnetic metals and some other magnets set the film's thinning and inner displacements and each slab's far face, which DFT holds as they are. r²SCAN+rVV10 in our DFT code (PAW, 480 eV, dipole correction) relaxed up to 6 Å on each side of the interface, and the same atoms of each slab alone, for up to three pairs of endings. The values are those of the pair with the highest work of separation less the cost of its two cuts, which is the potential's less what the bare slabs gain in DFT. Band edges are those of the unstrained bulk crystals in HSE06, plus any spin–orbit shift, lined up by the atoms' potentials in each slab's middle, and followed to the interface along any field there. The spin–orbit shifts of CaMg₂Bi₂ are HSE06's own, on that build. They're how far the whole zone's edges move, against the mean potential, when the coupling is turned on. The spin–orbit shifts of FeSe₂ are from r²SCAN in VASP.", "check_against_measurements": {"summary": "The valence offsets were compared with published measurements on 103 pairs, whatever face was measured, and the conduction offsets on 40, many of them derived from measured gaps. They were 0.91 and 0.93 eV off (root mean square). Half of the valence offsets were within 0.38 eV, but 19 missed by over 1 eV, and the worst by 3.9 eV. Sorted afterwards, those with a face that is said to be made neutral by a partly filled plane, or with a warning of a field, did no better than predicting no change, and those with a gap of over 6 eV were about 1.2 eV off. The work and the dipole are unchecked. About a fifth of the library was added after this comparison: most of its magnets, ordered alloys and semimetals, every crystal of over 24 atoms, and those with Pr, Nd or a noble gas.", "properties": {"valence offset": {"bar": "missed, with a mean error in a change of 0.92 eV, against a bar of 0.35 and 1.76 for predicting no change", "least_change_taken_as_resolved": "0.95 eV"}, "conduction offset": {"bar": "missed, with a mean error in a change of 0.70 eV, against a bar of 0.35 and 1.42 for predicting no change", "least_change_taken_as_resolved": "0.95 eV"}}}, "warnings": ["Nothing tests how far the two crystals would react in time, or whether this interface could be grown. Other faces, endings or oxygen contents can give very different values."], "caution": "Some of these results are doubtful; see the notes after them.", "substrate": {"formula": "FeSe2", "space_group": "Pnnm", "lattice_lengths_A": [4.77, 5.745, 3.572], "face": "(010)", "cells_in_the_ending": 1, "outer_planes_before_relaxing": "Se, Fe at 0.8 Å, Se at 1.5 Å, Se at 2.9 Å", "on_the_relaxed_bare_face": "each element's outermost atom lies at a depth of 0.0 Å for Se and 0.9 Å for Fe", "hse06_gap_eV": 1.55, "r2scan_rvv10_gap_without_spin_orbit_coupling_eV": 0.79, "spin_orbit_coupling_included": true, "bare_ionisation_energy_eV": 5.53, "bare_electron_affinity_eV": 3.98}, "film": {"formula": "CaMg2Bi2", "space_group": "P-3m1", "lattice_lengths_A": [4.734, 4.734, 7.651], "face": "(10-11)", "cells_in_the_ending": 1, "outer_planes_before_relaxing": "Mg, Bi at 0.7 Å, Ca at 1.1 Å, Bi at 1.4 Å", "on_the_relaxed_bare_face": "each element's outermost atom lies at a depth of 0.0 Å for Mg, 0.2 Å for Bi and 0.8 Å for Ca", "note": "The lattice lengths are the unstrained crystal's, and the bare levels the strained film's.", "hse06_gap_eV": 0.5, "r2scan_rvv10_gap_without_spin_orbit_coupling_eV": 1.05, "spin_orbit_coupling_included": true, "bare_ionisation_energy_eV": 3.33, "bare_electron_affinity_eV": 2.82}, "fit": "2 cells of CaMg₂Bi₂(10-11) on 5 of FeSe₂(010), with [1-210] along [100], in 85.2 Å² and 190 atoms; the film is strained by +2.9% and +0.8% in the plane and −0.7% along its normal", "values": {"valence_offset_eV": 0.99, "conduction_offset_eV": -0.06, "work_of_separation_J_per_m2": 0.67, "shortest_distance_across_A": 2.53, "interface_dipole_eV": -1.22, "alignment": "between types I and II, as the two conduction edges are nearly level"}, "standard_errors": {}, "definitions": {"valence_offset_eV": "The film's valence edge less the substrate's.", "conduction_offset_eV": "The film's conduction edge less the substrate's.", "work_of_separation_J_per_m2": "The energy to part the interface into two relaxed slabs, with the film still strained.", "shortest_distance_across_A": "The shortest distance between an atom of the substrate and one of the film.", "interface_dipole_eV": "How far joining raises the film's levels against the substrate's, from where a common vacuum level puts them."}, "search": ["the learned potential PET-MAD, with D3's dispersion, relaxed 32 placings, and has a work of separation of 0.66 J/m² for this one", "FeSe₂ ends, before relaxing and in one cell of its face, in Se, Fe at 0.8 Å, Se at 1.5 Å, Se at 2.9 Å", "CaMg₂Bi₂ ends, before relaxing and in one cell of its face, in Mg, Bi at 0.7 Å, Ca at 1.1 Å, Bi at 1.4 Å"], "other_endings": [], "bonding": "shortest distance across 2.53 Å (Mg–Se, the film's atom first); contacts within 1.17 times their covalent radii and 0.7 Å of both atoms' shortest: Mg–Se 3.5 per nm² at 2.53–2.82 Å, Mg–Fe 1.2 per nm² at 2.73 Å, Bi–Se 1.2 per nm² at 2.88 Å, Ca–Se 2.3 per nm² at 2.97–2.98 Å", "structure": {"cell_A": [[0.0, 4.77, 0.0], [-17.858, 0.0, 0.0], [0.0, 0.0, 60.48]], "symbols": "Se Fe Se Se Fe Se Se Fe Se Se Fe Se Se Fe Se Se Fe Se Se Fe Se Se Fe Se Se Fe Se Se Fe Se Se Fe Se Se Fe Se Se Fe Se Se Fe Se Se Fe Se Se Fe Se Se Fe Se Se Fe Se Se Fe Se Se Fe Se Se Fe Se Se Fe Se Se Fe Se Se Fe Se Se Fe Se Se Fe Se Se Fe Se Se Fe Se Se Fe Se Se Fe Se Se Fe Se Se Fe Se Se Fe Se Se Fe Se Se Fe Se Se Fe Se Se Fe Se Se Fe Se Se Fe Se Se Fe Se Mg Bi Ca Bi Mg Mg Bi Ca Bi Mg Mg Bi Ca Bi Mg Mg Bi Ca Bi Mg Mg Bi Ca Bi Mg Mg Bi Ca Bi Mg Mg Bi Ca Bi Mg Mg Bi Ca Bi Mg Mg Bi Ca Bi Mg Mg Bi Ca Bi Mg Mg Bi Ca Bi Mg Mg Bi Ca Bi Mg Mg Bi Ca Bi Mg Mg Bi Ca Bi Mg", "substrate_atoms": 120, "positions_from_the_learned_potential_A": [[-14.29, 3.74, 6.84], [-12.5, 2.48, 7.74], [-14.29, 1.02, 8.32], [-12.5, 3.42, 9.75], [-14.29, 4.76, 10.5], [-12.5, 1.37, 11.25], [-14.29, 3.75, 12.62], [-12.5, 2.39, 13.37], [-14.29, 1.02, 14.12], [-12.5, 3.4, 15.49], [-14.29, 0.0, 16.24], [-12.5, 1.37, 16.99], [-14.29, 3.75, 18.36], [-12.5, 2.39, 19.11], [-14.29, 1.02, 19.86], [-12.5, 3.4, 21.24], [-14.29, 0.0, 21.99], [-12.5, 1.37, 22.74], [-14.28, 3.76, 24.1], [-12.5, 2.38, 24.85], [-14.27, 1.04, 25.6], [-12.51, 3.41, 27.03], [-14.27, 0.06, 27.63], [-12.52, 1.36, 28.58], [-10.72, 3.74, 6.84], [-8.93, 2.48, 7.74], [-10.72, 1.02, 8.32], [-8.93, 3.42, 9.75], [-10.72, 4.76, 10.5], [-8.93, 1.37, 11.25], [-10.71, 3.75, 12.62], [-8.93, 2.39, 13.37], [-10.71, 1.02, 14.12], [-8.93, 3.4, 15.49], [-10.71, 0.0, 16.24], [-8.93, 1.37, 16.99], [-10.71, 3.75, 18.36], [-8.93, 2.39, 19.11], [-10.71, 1.02, 19.86], [-8.93, 3.4, 21.24], [-10.71, 0.0, 21.99], [-8.93, 1.37, 22.74], [-10.71, 3.76, 24.11], [-8.93, 2.38, 24.87], [-10.73, 1.04, 25.61], [-8.95, 3.44, 27.04], [-10.74, 0.09, 27.63], [-8.97, 1.4, 28.51], [-7.14, 3.74, 6.84], [-5.36, 2.48, 7.74], [-7.14, 1.02, 8.32], [-5.36, 3.42, 9.75], [-7.14, 4.76, 10.5], [-5.36, 1.37, 11.25], [-7.14, 3.75, 12.62], [-5.36, 2.39, 13.37], [-7.14, 1.02, 14.12], [-5.36, 3.4, 15.49], [-7.14, 0.0, 16.24], [-5.36, 1.37, 16.99], [-7.14, 3.75, 18.36], [-5.36, 2.39, 19.11], [-7.14, 1.02, 19.86], [-5.36, 3.4, 21.24], [-7.14, 0.0, 21.99], [-5.36, 1.37, 22.74], [-7.15, 3.75, 24.11], [-5.36, 2.38, 24.86], [-7.15, 1.02, 25.62], [-5.35, 3.43, 27.0], [-7.14, 0.09, 27.68], [-5.29, 1.35, 28.43], [-3.57, 3.74, 6.84], [-1.79, 2.48, 7.74], [-3.57, 1.02, 8.32], [-1.79, 3.42, 9.75], [-3.57, 4.76, 10.5], [-1.79, 1.37, 11.25], [-3.57, 3.75, 12.62], [-1.79, 2.39, 13.37], [-3.57, 1.02, 14.12], [-1.79, 3.4, 15.49], [-3.57, 0.0, 16.24], [-1.79, 1.37, 16.99], [-3.57, 3.75, 18.36], [-1.79, 2.39, 19.11], [-3.57, 1.02, 19.86], [-1.79, 3.4, 21.24], [-3.57, 0.0, 21.99], [-1.79, 1.37, 22.74], [-3.57, 3.74, 24.1], [-1.78, 2.37, 24.86], [-3.56, 1.02, 25.58], [-1.77, 3.39, 27.01], [-3.53, 0.04, 27.6], [-1.75, 1.18, 28.58], [-0.0, 3.74, 6.84], [-16.07, 2.48, 7.74], [-0.0, 1.02, 8.32], [-16.07, 3.42, 9.75], [-0.0, 4.76, 10.5], [-16.07, 1.37, 11.25], [0.0, 3.75, 12.62], [-16.07, 2.39, 13.37], [0.0, 1.02, 14.12], [-16.07, 3.4, 15.49], [0.0, 0.0, 16.24], [-16.07, 1.37, 16.99], [0.0, 3.75, 18.36], [-16.07, 2.39, 19.11], [0.0, 1.02, 19.86], [-16.07, 3.4, 21.24], [0.0, 0.0, 21.99], [-16.07, 1.37, 22.74], [-17.86, 3.75, 24.1], [-16.06, 2.38, 24.85], [-17.85, 1.02, 25.59], [-16.04, 3.43, 26.98], [-0.0, 0.01, 27.6], [-16.09, 1.19, 28.45], [-7.48, 2.22, 53.64], [-5.95, 4.61, 53.41], [-3.59, 2.22, 52.85], [-1.29, 4.61, 52.8], [-8.75, 4.61, 51.93], [-5.62, 4.61, 50.5], [-4.06, 2.22, 49.7], [-1.65, 4.61, 49.46], [-8.25, 4.61, 49.06], [-6.7, 2.23, 48.34], [-3.6, 2.24, 46.84], [-2.05, 4.62, 46.13], [-8.62, 4.61, 45.8], [-6.26, 2.22, 45.47], [-4.71, 4.61, 44.75], [-1.61, 4.62, 43.26], [-8.99, 4.62, 42.54], [-6.62, 2.23, 42.21], [-4.26, 4.61, 41.88], [-2.72, 2.23, 41.16], [-8.54, 4.62, 39.67], [-6.99, 2.23, 38.95], [-4.63, 4.61, 38.62], [-2.27, 2.22, 38.29], [-0.73, 4.61, 37.57], [-6.55, 2.24, 36.08], [-5.0, 4.62, 35.36], [-2.66, 2.25, 35.03], [-9.2, 2.21, 34.69], [-7.66, 4.59, 33.97], [-4.45, 4.7, 32.53], [-2.94, 2.38, 31.84], [-9.62, 2.17, 31.3], [-7.22, 4.55, 31.07], [-5.63, 2.25, 30.79], [-16.41, 4.61, 53.64], [-14.88, 2.22, 53.41], [-12.52, 4.6, 52.85], [-10.22, 2.22, 52.8], [-17.68, 2.22, 51.93], [-14.55, 2.23, 50.5], [-12.98, 4.61, 49.7], [-10.57, 2.22, 49.46], [-17.18, 2.22, 49.06], [-15.63, 4.61, 48.34], [-12.53, 4.62, 46.84], [-10.98, 2.23, 46.13], [-17.55, 2.23, 45.8], [-15.18, 4.61, 45.47], [-13.64, 2.23, 44.75], [-10.54, 2.24, 43.26], [-0.06, 2.23, 42.54], [-15.55, 4.61, 42.21], [-13.19, 2.22, 41.88], [-11.65, 4.61, 41.16], [-17.47, 2.24, 39.67], [-15.92, 4.62, 38.95], [-13.56, 2.23, 38.62], [-11.2, 4.61, 38.29], [-9.65, 2.23, 37.57], [-15.48, 4.62, 36.08], [-13.93, 2.23, 35.36], [-11.56, 4.6, 35.01], [-0.28, 4.63, 34.67], [-16.6, 2.23, 34.05], [-13.35, 2.24, 32.49], [-11.84, 4.58, 31.76], [-0.71, 0.09, 31.28], [-16.06, 2.52, 31.18], [-14.38, 0.01, 30.39]], "relaxed_positions_A": [[-14.29, 3.74, 6.84], [-12.5, 2.48, 7.74], [-14.29, 1.02, 8.32], [-12.5, 3.42, 9.75], [-14.29, 4.76, 10.5], [-12.5, 1.37, 11.25], [-14.29, 3.75, 12.62], [-12.5, 2.39, 13.37], [-14.29, 1.02, 14.12], [-12.5, 3.4, 15.49], [-14.29, 0.0, 16.24], [-12.5, 1.37, 16.99], [-14.29, 3.75, 18.36], [-12.5, 2.39, 19.11], [-14.29, 1.02, 19.86], [-12.5, 3.4, 21.24], [-14.29, 0.0, 21.99], [-12.5, 1.37, 22.74], [-14.28, 3.76, 24.09], [-12.5, 2.39, 24.85], [-14.28, 1.06, 25.59], [-12.52, 3.44, 26.97], [-14.26, 0.04, 27.61], [-12.58, 1.34, 28.6], [-10.72, 3.74, 6.84], [-8.93, 2.48, 7.74], [-10.72, 1.02, 8.32], [-8.93, 3.42, 9.75], [-10.72, 4.76, 10.5], [-8.93, 1.37, 11.25], [-10.71, 3.75, 12.62], [-8.93, 2.39, 13.37], [-10.71, 1.02, 14.12], [-8.93, 3.4, 15.49], [-10.71, 0.0, 16.24], [-8.93, 1.37, 16.99], [-10.71, 3.75, 18.36], [-8.93, 2.39, 19.11], [-10.71, 1.02, 19.86], [-8.93, 3.4, 21.24], [-10.71, 0.0, 21.99], [-8.93, 1.37, 22.74], [-10.71, 3.76, 24.11], [-8.93, 2.39, 24.88], [-10.73, 1.05, 25.62], [-8.96, 3.45, 27.03], [-10.75, 0.05, 27.66], [-9.0, 1.41, 28.54], [-7.14, 3.74, 6.84], [-5.36, 2.48, 7.74], [-7.14, 1.02, 8.32], [-5.36, 3.42, 9.75], [-7.14, 4.76, 10.5], [-5.36, 1.37, 11.25], [-7.14, 3.75, 12.62], [-5.36, 2.39, 13.37], [-7.14, 1.02, 14.12], [-5.36, 3.4, 15.49], [-7.14, 0.0, 16.24], [-5.36, 1.37, 16.99], [-7.14, 3.75, 18.36], [-5.36, 2.39, 19.11], [-7.14, 1.02, 19.86], [-5.36, 3.4, 21.24], [-7.14, 0.0, 21.99], [-5.36, 1.37, 22.74], [-7.15, 3.76, 24.11], [-5.37, 2.39, 24.86], [-7.16, 1.03, 25.62], [-5.37, 3.45, 26.98], [-7.16, 0.07, 27.71], [-5.31, 1.36, 28.44], [-3.57, 3.74, 6.84], [-1.79, 2.48, 7.74], [-3.57, 1.02, 8.32], [-1.79, 3.42, 9.75], [-3.57, 4.76, 10.5], [-1.79, 1.37, 11.25], [-3.57, 3.75, 12.62], [-1.79, 2.39, 13.37], [-3.57, 1.02, 14.12], [-1.79, 3.4, 15.49], [-3.57, 0.0, 16.24], [-1.79, 1.37, 16.99], [-3.57, 3.75, 18.36], [-1.79, 2.39, 19.11], [-3.57, 1.02, 19.86], [-1.79, 3.4, 21.24], [-3.57, 0.0, 21.99], [-1.79, 1.37, 22.74], [-3.58, 3.75, 24.1], [-1.79, 2.38, 24.87], [-3.57, 1.03, 25.6], [-1.79, 3.44, 26.96], [-3.56, 0.01, 27.61], [-1.73, 1.12, 28.65], [-0.0, 3.74, 6.84], [-16.07, 2.48, 7.74], [-0.0, 1.02, 8.32], [-16.07, 3.42, 9.75], [-0.0, 4.76, 10.5], [-16.07, 1.37, 11.25], [0.0, 3.75, 12.62], [-16.07, 2.39, 13.37], [0.0, 1.02, 14.12], [-16.07, 3.4, 15.49], [0.0, 0.0, 16.24], [-16.07, 1.37, 16.99], [0.0, 3.75, 18.36], [-16.07, 2.39, 19.11], [0.0, 1.02, 19.86], [-16.07, 3.4, 21.24], [0.0, 0.0, 21.99], [-16.07, 1.37, 22.74], [-17.86, 3.75, 24.1], [-16.07, 2.39, 24.86], [-17.85, 1.04, 25.61], [-16.05, 3.45, 26.96], [-0.03, -0.01, 27.62], [-16.08, 1.12, 28.54], [-7.44, 2.15, 53.63], [-5.9, 4.53, 53.39], [-3.54, 2.15, 52.84], [-1.24, 4.54, 52.78], [-8.7, 4.54, 51.91], [-5.57, 4.54, 50.48], [-4.01, 2.15, 49.68], [-1.6, 4.53, 49.44], [-8.2, 4.54, 49.04], [-6.66, 2.15, 48.32], [-3.55, 2.16, 46.83], [-2.0, 4.55, 46.11], [-8.57, 4.54, 45.78], [-6.21, 2.15, 45.45], [-4.66, 4.54, 44.74], [-1.56, 4.55, 43.24], [-8.94, 4.55, 42.52], [-6.58, 2.15, 42.19], [-4.22, 4.54, 41.86], [-2.67, 2.15, 41.15], [-8.5, 4.55, 39.65], [-6.95, 2.16, 38.93], [-4.59, 4.54, 38.6], [-2.22, 2.15, 38.28], [-0.68, 4.54, 37.56], [-6.5, 2.16, 36.06], [-4.96, 4.55, 35.34], [-2.63, 2.18, 35.04], [-9.15, 2.15, 34.68], [-7.62, 4.53, 33.95], [-4.41, 4.67, 32.52], [-2.91, 2.34, 31.86], [-9.5, 2.14, 31.38], [-7.18, 4.52, 31.03], [-5.58, 2.22, 30.81], [-16.37, 4.54, 53.63], [-14.83, 2.15, 53.39], [-12.47, 4.53, 52.84], [-10.17, 2.15, 52.78], [-17.63, 2.15, 51.91], [-14.5, 2.15, 50.48], [-12.94, 4.54, 49.68], [-10.53, 2.15, 49.44], [-17.13, 2.15, 49.04], [-15.58, 4.54, 48.32], [-12.48, 4.55, 46.83], [-10.93, 2.16, 46.11], [-17.5, 2.15, 45.78], [-15.14, 4.54, 45.45], [-13.59, 2.15, 44.74], [-10.49, 2.16, 43.24], [-0.01, 2.16, 42.52], [-15.51, 4.54, 42.19], [-13.15, 2.15, 41.86], [-11.6, 4.54, 41.15], [-17.43, 2.16, 39.65], [-15.88, 4.55, 38.93], [-13.52, 2.15, 38.6], [-11.15, 4.54, 38.28], [-9.61, 2.15, 37.56], [-15.43, 4.55, 36.06], [-13.89, 2.16, 35.34], [-11.5, 4.54, 35.0], [-0.23, 4.51, 34.63], [-16.56, 2.1, 34.05], [-13.25, 2.16, 32.46], [-11.73, 4.51, 31.72], [-0.76, 0.01, 31.25], [-16.05, 2.44, 31.09], [-14.27, -0.09, 30.33]], "largest_force_eV_per_A": 0.102}, "notes_on_the_results": {"warnings": ["Alone, the slab of FeSe₂ has states deep in its gap, as a face that isn't fully reconstructed does. Its bare levels, the dipole and the work may therefore be far from a real surface's, and so may the line-up where the crystals hardly bond.", "The joined cell has next to no gap in r²SCAN, so the offsets depend on how the states there are filled.", "The comparison with measurements had no search of the whole zone, and took every spin–orbit shift from r²SCAN, so it doesn't test how the edges of FeSe₂ and CaMg₂Bi₂ are found here."]}, "run_times": ["structure search with the learned potential PET-MAD and D3 (190 atoms): 409 s on 16 vCPUs (AMD EPYC).", "r²SCAN+rVV10 potentials and edges of a bulk crystal in our DFT code, 2 runs (5 to 6 atoms): 5 to 6 s each on 16 vCPUs (AMD EPYC).", "HSE06 band edges of a bulk crystal in our DFT code, 2 runs (5 to 6 atoms): 12 to 15 s each on 16 vCPUs (AMD EPYC).", "r²SCAN+rVV10 relaxation of a slab in our DFT code, 3 runs (70 to 190 atoms): 102 to 2,297 s each on 16 vCPUs (AMD EPYC, Intel Xeon).", "r²SCAN+rVV10 single point of a slab in our DFT code (190 atoms): 380 s on 60 vCPUs (Intel Xeon).", "r²SCAN+rVV10 single point of a slab in our DFT code, 2 runs (70 to 120 atoms): 71 to 87 s each on 16 vCPUs (AMD EPYC).", "HSE06 band edges of FeSe₂, at listed points and over the zone, in our DFT code (6 atoms): 11 s on 16 vCPUs (AMD EPYC).", "HSE06 band edges of CaMg₂Bi₂, at listed points and over the zone, in our DFT code (5 atoms): 13 s on 16 vCPUs (AMD EPYC).", "HSE06 band edges of CaMg₂Bi₂ over the zone, without and with spin–orbit coupling, each started from r²SCAN, in our DFT code (5 atoms): 109 s on 16 vCPUs (Intel Xeon)."]}